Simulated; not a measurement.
{"series": "Adsorption of the radicals CH3, NH2, OH and F on fluorinated rutile SnO₂(110), with 4.7 terminal F and 4.7 bridging F per nm²", "what_changes": "the element", "about": "These values are gathered from the members' own records, and the series may have further members that aren't given here. A pair of members is compared in the methods that have both. The methods disagree on it if two put it in opposite orders, each by more than any stated margin, and it's otherwise too close to tell if one is within that margin. Signs are counted likewise. A percentage is null where the mean size is within the margin. Agreement between methods doesn't show that they're right.", "quantities": [{"quantity": "adsorption energy, in eV", "methods_and_checks": ["Plane-wave PAW DFT, with one adsorbate in a periodic slab's cell. A learned potential proposed the poses, r²SCAN+rVV10 relaxed the best, and the other functionals took its lowest structure, which they relaxed again on metals and left as it was elsewhere, so another form may be lower in them. Each value is for the lowest structure found in which the adsorbate stays whole, counted from the clean slab and the free adsorbate, and is negative for binding. A member that reacted in every start, or in effect in its lowest structure, is missing. Reactions weren't searched for and no barrier was calculated, so a member with no remark on a lower product may be only metastable too. Members can also differ in their cell, as each one's coverage shows, and unlike surfaces in their slab's thickness and in how fully they're ended."], "members": [{"member": "NH2", "note": "0.8 per nm²; N bonded to the surface's Sn at 2.24 Å, hydrogen-bonded; its class is unchecked against measurements", "r²SCAN+rVV10": -0.93, "rev-vdW-DF2": -0.8, "RPBE-D3": -0.57, "HSE06-D3": -0.83, "ωB97M-V": -0.87}, {"member": "OH", "note": "0.8 per nm²; O bonded to the surface's Sn at 2.32 Å, hydrogen-bonded; its class is unchecked against measurements", "r²SCAN+rVV10": -0.63, "rev-vdW-DF2": -0.52, "RPBE-D3": -0.27, "HSE06-D3": -0.42, "ωB97M-V": -0.49}, {"member": "F", "note": "0.8 per nm²; F bonded to the surface's Sn at 2.04 Å; its class is unchecked against measurements", "r²SCAN+rVV10": -0.56, "rev-vdW-DF2": -0.65, "RPBE-D3": -0.23, "HSE06-D3": -0.11, "ωB97M-V": -0.11}], "agreement": {"margin": 0.05, "all methods": {"on_each_member's_sign": {"agree": 3, "disagree": 0}, "on_each_pair's_order": {"agree": 2, "disagree": 1}}, "rev-vdW-DF2 against r²SCAN+rVV10": {"on_each_member's_sign": {"agree": 3, "disagree": 0}, "on_each_pair's_order": {"agree": 2, "disagree": 1}, "mean_difference": 0.05, "mean_absolute_difference_as_percent_of_the_mean_size": 15.6, "mean_absolute_difference_in_changes_between_members_as_percent_of_their_mean_size": 59.5}, "RPBE-D3 against r²SCAN+rVV10": {"on_each_member's_sign": {"agree": 3, "disagree": 0}, "on_each_pair's_order": {"agree": 2, "disagree": 0, "too_close_to_tell": 1}, "mean_difference": 0.35, "mean_absolute_difference_as_percent_of_the_mean_size": 49.5, "mean_absolute_difference_in_changes_between_members_as_percent_of_their_mean_size": 8.1}, "HSE06-D3 against r²SCAN+rVV10": {"on_each_member's_sign": {"agree": 3, "disagree": 0}, "on_each_pair's_order": {"agree": 3, "disagree": 0}, "mean_difference": 0.253, "mean_absolute_difference_as_percent_of_the_mean_size": 35.8, "mean_absolute_difference_in_changes_between_members_as_percent_of_their_mean_size": 94.6}, "ωB97M-V against r²SCAN+rVV10": {"on_each_member's_sign": {"agree": 3, "disagree": 0}, "on_each_pair's_order": {"agree": 3, "disagree": 0}, "mean_difference": 0.217, "mean_absolute_difference_as_percent_of_the_mean_size": 30.7, "mean_absolute_difference_in_changes_between_members_as_percent_of_their_mean_size": 105.4}}}]}